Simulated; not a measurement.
{"material": "I4₁/amd YSi₂(001) on F-43m ScNiBi(100)", "family": "metals on semiconductors and insulators", "design": {"substrate": "ScNiBi", "film": "YSi2", "fit": 1}, "method": "One abrupt interface between two stoichiometric slabs in vacuum, at 0 K, with the film strained to the substrate. Indices are on the axes of each space group's standard setting. Each crystal was relaxed beforehand in r²SCAN+rVV10 in VASP. The learned potential PET-MAD ranked its faces and endings, and with D3 chose the arrangement, and but for magnetic metals and some other magnets set the film's thinning and inner displacements and each slab's far face, which DFT holds as they are. r²SCAN+rVV10 in our DFT code (PAW, 480 eV, dipole correction) relaxed up to 6 Å on each side of the interface, and the same atoms of each slab alone, for up to three pairs of endings. The values are those of the pair with the highest work of separation less the cost of its two cuts, which is the potential's less what the bare slabs gain in DFT. Band edges are those of the unstrained bulk crystals in HSE06, plus any spin–orbit shift from r²SCAN in VASP, lined up by the atoms' potentials in each slab's middle, and followed to the interface along any field there.", "check_against_measurements": {"summary": "The barriers were compared with published measurements on 249 pairs, whatever face was measured and with a pair's two barriers related by its measured gap, and were 0.45 eV off for electrons and 0.53 for holes (root mean square), with the largest misses on wide gaps. Their differences between two substrates under one metal beat predicting none, though for electrons only narrowly without the gaps of over 5 eV, but those between two metals on one substrate didn't: they were 0.44 eV off against 0.38, though 70% of those measured at 0.2 eV or more had the right sign. The works were compared with those of 62 pairs, mostly from liquid drops on ceramics or glass and then raised by 28% (the median by which the solid metals' calculated surface energies exceed their liquids' measured surface tensions), and were 0.76 J/m² too high on average, most of all on nitrides, SiC and diamond, and their differences were worse than predicting none (1.04 against 0.54 J/m²). The dipole is unchecked. Where two metals' barriers were calculated to differ by 0.65 eV or more, the measured difference was typically a third of that, so a ranking of metals is the calculation's, and may not hold in real contacts. The 25 electron barriers that were calculated at 0.6 eV or less, with 1.5 eV or more for holes, were 0.5 eV too low on average. About a fifth of the library was added after this comparison: most of its magnets, ordered alloys and semimetals, every crystal of over 24 atoms, and those with Pr, Nd or a noble gas. Eleven electron barriers with those metals, seven of them Cr's, were then 0.77 eV off, or 0.43 without Cr on BN, which was 2.2 eV too low. Three more were stopped unfinished.", "properties": {"electron barrier": {"bar": "missed, with an error in a change of substrate of 0.63 eV, against a bar of 0.40 and 1.31 for predicting no change", "least_change_taken_as_resolved": "0.65 eV"}, "hole barrier": {"bar": "missed, with an error in a change of substrate of 0.80 eV, against a bar of 0.40 and 1.71 for predicting no change", "least_change_taken_as_resolved": "0.8 eV"}}, "failed": {"a barrier's change between two metals on one substrate": "an error of 0.44 eV, against a bar of 0.40 and 0.38 for predicting no change", "work of separation": "an error in a change of 1.04 J/m², against a bar of 0.45 and 0.54 for predicting no change"}}, "known_limit": "Against measurements of liquid metals on crystals with a gap, this method's works of separation did worse than predicting no change. They are those of ideal, clean faces, and can be many times the measured ones, above all on diamond, SiC and nitrides. Our DFT code often warns that a k-mesh, which is shifted off Γ, lacks the crystal's symmetry. For 107 bulk crystals with that warning, the HSE06 gaps were within 0.1 eV of VASP's. Its effect on the slabs is untested.", "warnings": ["Spin–orbit coupling may close or invert ScNiBi's gap, which these edges don't allow for, so they may be out by a few tenths of an eV.", "Nothing tests how far the two crystals would react in time, or whether this interface could be grown. Other faces, endings or oxygen contents can give very different values."], "caution": "Some of these results are doubtful; see the notes after them.", "substrate": {"formula": "ScNiBi", "space_group": "F-43m", "lattice_lengths_A": [6.195, 6.195, 6.195], "face": "(100)", "cells_in_the_ending": 2, "outer_planes_before_relaxing": "Ni, Sc₂Bi₂ at 1.5 Å", "on_the_relaxed_bare_face": "each element's outermost atom lies at a depth of 0.0 Å for Ni, 1.0 Å for Bi and 1.3 Å for Sc", "hse06_gap_eV": 0.2, "r2scan_rvv10_gap_without_spin_orbit_coupling_eV": 0.26, "spin_orbit_coupling_included": true, "bare_ionisation_energy_eV": 3.69, "bare_electron_affinity_eV": 3.49}, "film": {"formula": "YSi2", "space_group": "I4_1/amd", "lattice_lengths_A": [3.953, 3.953, 14.593], "face": "(001)", "cells_in_the_ending": 1, "outer_planes_before_relaxing": "Si, Y at 1.2 Å, Si at 2.4 Å", "on_the_relaxed_bare_face": "each element's outermost atom lies at a depth of 0.0 Å for Si and 1.1 Å for Y", "note": "The lattice lengths are the unstrained crystal's, and the bare levels the strained film's.", "bare_work_function_eV": 4.52}, "fit": "5 cells of YSi₂(001) on 4 of ScNiBi(100), with [2-10] along [01-1], in 76.8 Å² and 156 atoms; the film is strained by −0.9% and −0.9% in the plane and +1.4% along its normal", "values": {"electron_barrier_eV": 0.25, "hole_barrier_eV": -0.04, "work_of_separation_J_per_m2": 2.14, "shortest_distance_across_A": 2.22, "interface_dipole_eV": 0.79}, "standard_errors": {"electron_barrier_eV": 0.2, "hole_barrier_eV": 0.2, "interface_dipole_eV": 0.2}, "definitions": {"electron_barrier_eV": "The substrate's conduction edge less the Fermi level.", "hole_barrier_eV": "The Fermi level less the substrate's valence edge.", "work_of_separation_J_per_m2": "The energy to part the interface into two relaxed slabs, with the film still strained.", "shortest_distance_across_A": "The shortest distance between an atom of the substrate and one of the film.", "interface_dipole_eV": "How far joining raises the film's levels against the substrate's, from where a common vacuum level puts them.", "standard_errors": "Rough allowances for tied endings, a field in a slab, charge in r²SCAN's bands or a semimetal's gap on the k-mesh. They aren't statistical, and leave out the method's own error."}, "search": ["the learned potential PET-MAD, with D3's dispersion, relaxed 32 placings, and has a work of separation of 2.20 J/m² for this one", "ScNiBi(100) is made neutral by a partly filled outer plane, and ends, before relaxing and in 2 cells of its face, in Ni, Sc₂Bi₂ at 1.5 Å", "YSi₂ ends, before relaxing and in one cell of its face, in Si, Y at 1.2 Å, Si at 2.4 Å"], "other_endings": [], "bonding": "shortest distance across 2.22 Å (Si–Ni, the film's atom first); contacts within 1.17 times their covalent radii and 0.7 Å of both atoms' shortest: Si–Ni 5.2 per nm² at 2.22–2.26 Å, Si–Sc 5.2 per nm² at 2.73–2.94 Å, Si–Bi 2.6 per nm² at 2.85 Å, Y–Ni 2.6 per nm² at 2.95 Å", "structure": {"cell_A": [[0.0, 8.761, 0.0], [-8.761, 0.0, 0.0], [0.0, 0.0, 51.84]], "symbols": "Ni Sc Bi Sc Bi Ni Ni Sc Bi Sc Bi Ni Ni Sc Bi Sc Bi Ni Ni Sc Bi Sc Bi Ni Ni Sc Bi Sc Bi Ni Ni Sc Bi Sc Bi Ni Ni Sc Bi Sc Bi Ni Ni Sc Bi Sc Bi Ni Ni Sc Bi Sc Bi Ni Ni Sc Bi Sc Bi Ni Ni Sc Bi Sc Bi Ni Ni Sc Bi Sc Bi Ni Ni Sc Bi Sc Bi Ni Ni Sc Bi Sc Bi Ni Ni Sc Bi Sc Bi Ni Ni Sc Bi Sc Bi Ni Si Y Si Si Y Si Si Y Si Si Y Si Si Y Si Si Y Si Si Y Si Si Y Si Si Y Si Si Y Si Si Y Si Si Y Si Si Y Si Si Y Si Si Y Si Si Y Si Si Y Si Si Y Si Si Y Si Si Y Si", "substrate_atoms": 96, "positions_from_the_learned_potential_A": [[-6.58, 4.38, 6.69], [-6.57, 2.29, 7.99], [-0.14, 4.39, 7.73], [-6.57, 6.49, 8.0], [-4.25, 4.39, 7.73], [-0.0, 2.19, 9.43], [-0.0, 6.58, 9.43], [-4.38, 4.38, 10.92], [-2.19, 2.19, 11.0], [-0.0, 4.38, 10.92], [-2.19, 6.57, 11.0], [-6.57, 4.38, 12.51], [-2.19, 4.38, 12.51], [-2.19, 6.57, 14.06], [-8.76, 4.38, 14.06], [-2.19, 2.19, 14.06], [-0.0, 8.76, 14.06], [0.0, 2.19, 15.61], [0.0, 6.57, 15.61], [-4.38, 4.38, 17.15], [-6.57, 6.57, 17.15], [0.0, 4.38, 17.15], [-6.57, 2.19, 17.15], [-6.57, 4.38, 18.7], [-2.19, 4.38, 18.7], [-6.57, 2.19, 20.25], [-0.0, 4.38, 20.25], [-6.57, 6.57, 20.25], [-4.38, 4.38, 20.25], [0.0, 2.19, 21.8], [-8.76, 6.57, 21.8], [-4.38, 4.38, 23.35], [-6.57, 6.57, 23.35], [0.0, 4.38, 23.35], [-6.57, 2.19, 23.35], [-6.57, 4.38, 24.9], [-2.19, 4.38, 24.9], [-2.19, 6.56, 26.38], [-8.75, 4.37, 26.48], [-2.19, 2.2, 26.38], [-0.0, 0.0, 26.47], [-8.69, 2.18, 27.95], [-0.03, 6.55, 27.97], [-0.17, 8.64, 29.68], [-6.58, 6.66, 29.48], [-8.59, 4.47, 29.81], [-6.56, 2.09, 29.49], [-2.19, 4.37, 31.04], [-2.2, 0.0, 6.69], [-2.19, 6.67, 7.99], [-4.52, 0.01, 7.73], [-2.19, 2.11, 8.0], [-8.63, 0.01, 7.73], [-4.38, 6.58, 9.43], [-4.38, 2.2, 9.43], [-0.0, 0.0, 10.92], [-6.57, 6.57, 11.0], [-4.38, 0.0, 10.92], [-6.57, 2.19, 11.0], [-2.19, 8.76, 12.51], [-6.57, 8.76, 12.51], [-6.57, 2.19, 14.06], [-4.38, 8.76, 14.06], [-6.57, 6.57, 14.06], [-4.38, 4.38, 14.06], [-4.38, 6.57, 15.61], [-4.38, 2.19, 15.61], [0.0, 0.0, 17.15], [-2.19, 2.19, 17.15], [-4.38, 0.0, 17.15], [-2.19, 6.57, 17.15], [-2.19, 0.0, 18.7], [-6.57, 0.0, 18.7], [-2.19, 6.57, 20.25], [-4.38, 8.76, 20.25], [-2.19, 2.19, 20.25], [-0.0, 8.76, 20.25], [-4.38, 6.57, 21.8], [-4.38, 2.19, 21.8], [0.0, 0.0, 23.35], [-2.19, 2.19, 23.35], [-4.38, 0.0, 23.35], [-2.19, 6.57, 23.35], [-2.19, 8.76, 24.9], [-6.57, 0.0, 24.9], [-6.54, 2.2, 26.41], [-4.38, 8.76, 26.47], [-6.6, 6.57, 26.41], [-4.39, 4.39, 26.48], [-4.44, 6.57, 27.95], [-4.35, 2.2, 27.97], [-4.55, 4.28, 29.82], [-2.08, 2.26, 29.42], [-4.2, 0.11, 29.68], [-2.3, 6.49, 29.42], [-6.56, 8.75, 31.04], [-8.31, 5.23, 45.15], [-2.18, 4.36, 44.04], [-8.32, 5.23, 42.85], [-0.43, 3.48, 41.58], [-1.31, 6.11, 40.38], [-0.43, 3.48, 39.26], [-2.18, 4.36, 37.98], [-8.31, 5.23, 36.84], [-2.18, 4.36, 35.65], [-1.31, 6.1, 34.39], [-0.42, 3.48, 33.27], [-8.31, 0.93, 32.11], [-1.3, 1.73, 45.15], [-3.93, 0.85, 44.04], [-1.31, 1.73, 42.85], [-2.18, 8.74, 41.58], [-3.06, 2.6, 40.38], [-2.19, 8.74, 39.26], [-3.93, 0.86, 37.98], [-1.3, 1.73, 36.83], [-3.92, 0.87, 35.64], [-3.06, 2.62, 34.39], [-2.19, 8.74, 33.17], [-1.23, 6.1, 32.06], [-4.81, 3.48, 45.15], [-7.44, 2.6, 44.04], [-4.82, 3.48, 42.85], [-5.69, 1.73, 41.58], [-6.57, 4.36, 40.38], [-5.69, 1.73, 39.26], [-7.44, 2.61, 37.98], [-4.81, 3.49, 36.84], [-7.41, 2.62, 35.63], [-6.57, 4.36, 34.3], [-5.68, 1.73, 33.19], [-4.82, 7.79, 32.1], [-6.56, 8.74, 45.15], [-0.43, 7.86, 44.04], [-6.57, 8.74, 42.85], [-7.44, 6.98, 41.58], [-8.32, 0.85, 40.38], [-7.44, 6.98, 39.26], [-0.43, 7.87, 37.98], [-6.56, 8.74, 36.84], [-0.44, 7.85, 35.64], [-8.32, 0.84, 34.42], [-7.45, 6.99, 33.18], [-6.57, 4.36, 31.94], [-3.06, 6.99, 45.15], [-5.69, 6.11, 44.04], [-3.06, 6.99, 42.85], [-3.94, 5.23, 41.58], [-4.81, 7.86, 40.38], [-3.94, 5.23, 39.26], [-5.68, 6.12, 37.98], [-3.07, 6.99, 36.83], [-5.71, 6.09, 35.62], [-4.82, 7.89, 34.41], [-3.95, 5.25, 33.28], [-3.14, 2.63, 32.06]], "relaxed_positions_A": [[-6.58, 4.38, 6.69], [-6.57, 2.29, 7.99], [-0.14, 4.39, 7.73], [-6.57, 6.49, 8.0], [-4.25, 4.39, 7.73], [-0.0, 2.19, 9.43], [-0.0, 6.58, 9.43], [-4.38, 4.38, 10.92], [-2.19, 2.19, 11.0], [-0.0, 4.38, 10.92], [-2.19, 6.57, 11.0], [-6.57, 4.38, 12.51], [-2.19, 4.38, 12.51], [-2.19, 6.57, 14.06], [-8.76, 4.38, 14.06], [-2.19, 2.19, 14.06], [0.0, 8.76, 14.06], [0.0, 2.19, 15.61], [0.0, 6.57, 15.61], [-4.38, 4.38, 17.15], [-6.57, 6.57, 17.15], [0.0, 4.38, 17.15], [-6.57, 2.19, 17.15], [-6.57, 4.38, 18.7], [-2.19, 4.38, 18.7], [-6.57, 2.19, 20.25], [0.0, 4.38, 20.25], [-6.57, 6.57, 20.25], [-4.38, 4.38, 20.25], [0.0, 2.19, 21.8], [-8.76, 6.57, 21.8], [-4.38, 4.38, 23.35], [-6.57, 6.57, 23.35], [0.0, 4.38, 23.35], [-6.57, 2.19, 23.35], [-6.57, 4.38, 24.9], [-2.19, 4.38, 24.9], [-2.2, 6.56, 26.39], [-8.75, 4.37, 26.49], [-2.18, 2.2, 26.39], [-0.0, -0.0, 26.48], [-8.69, 2.19, 27.99], [-0.02, 6.55, 28.0], [-0.16, 8.64, 29.69], [-6.59, 6.66, 29.5], [-8.62, 4.46, 29.78], [-6.55, 2.09, 29.5], [-2.19, 4.37, 31.03], [-2.2, 0.0, 6.69], [-2.19, 6.67, 7.99], [-4.52, 0.01, 7.73], [-2.19, 2.11, 8.0], [-8.63, 0.01, 7.73], [-4.38, 6.58, 9.43], [-4.38, 2.2, 9.43], [-0.0, 0.0, 10.92], [-6.57, 6.57, 11.0], [-4.38, 0.0, 10.92], [-6.57, 2.19, 11.0], [-2.19, 8.76, 12.51], [-6.57, 8.76, 12.51], [-6.57, 2.19, 14.06], [-4.38, 8.76, 14.06], [-6.57, 6.57, 14.06], [-4.38, 4.38, 14.06], [-4.38, 6.57, 15.61], [-4.38, 2.19, 15.61], [0.0, 0.0, 17.15], [-2.19, 2.19, 17.15], [-4.38, 0.0, 17.15], [-2.19, 6.57, 17.15], [-2.19, 0.0, 18.7], [-6.57, 0.0, 18.7], [-2.19, 6.57, 20.25], [-4.38, 8.76, 20.25], [-2.19, 2.19, 20.25], [0.0, 8.76, 20.25], [-4.38, 6.57, 21.8], [-4.38, 2.19, 21.8], [0.0, 0.0, 23.35], [-2.19, 2.19, 23.35], [-4.38, 0.0, 23.35], [-2.19, 6.57, 23.35], [-2.19, 8.76, 24.9], [-6.57, 0.0, 24.9], [-6.55, 2.19, 26.41], [-4.38, 8.76, 26.48], [-6.59, 6.57, 26.41], [-4.39, 4.38, 26.49], [-4.45, 6.57, 27.99], [-4.36, 2.2, 28.0], [-4.52, 4.29, 29.78], [-2.1, 2.22, 29.41], [-4.22, 0.11, 29.69], [-2.28, 6.53, 29.41], [-6.57, 8.75, 31.06], [-8.32, 5.24, 45.19], [-2.19, 4.36, 44.08], [-8.33, 5.24, 42.89], [-0.44, 3.48, 41.62], [-1.31, 6.11, 40.42], [-0.44, 3.48, 39.3], [-2.19, 4.37, 38.02], [-8.31, 5.23, 36.86], [-2.19, 4.37, 35.64], [-1.31, 6.1, 34.39], [-0.42, 3.49, 33.33], [-8.32, 0.92, 32.14], [-1.31, 1.73, 45.19], [-3.94, 0.86, 44.08], [-1.32, 1.73, 42.89], [-2.19, 8.74, 41.62], [-3.07, 2.61, 40.42], [-2.19, 8.74, 39.3], [-3.94, 0.86, 38.02], [-1.31, 1.74, 36.83], [-3.93, 0.9, 35.64], [-3.06, 2.63, 34.38], [-2.19, 8.75, 33.26], [-1.25, 6.11, 32.04], [-4.81, 3.49, 45.19], [-7.45, 2.61, 44.08], [-4.82, 3.49, 42.89], [-5.69, 1.73, 41.62], [-6.57, 4.36, 40.42], [-5.7, 1.73, 39.3], [-7.44, 2.62, 38.02], [-4.82, 3.5, 36.86], [-7.42, 2.65, 35.64], [-6.57, 4.37, 34.3], [-5.68, 1.74, 33.26], [-4.82, 7.81, 32.14], [-6.57, 8.74, 45.19], [-0.44, 7.87, 44.08], [-6.57, 8.74, 42.89], [-7.45, 6.99, 41.62], [-8.32, 0.86, 40.42], [-7.45, 6.99, 39.3], [-0.43, 7.87, 38.02], [-6.57, 8.75, 36.87], [-0.44, 7.84, 35.64], [-8.32, 0.86, 34.45], [-7.46, 7.0, 33.25], [-6.57, 4.37, 31.89], [-3.06, 6.99, 45.19], [-5.69, 6.11, 44.08], [-3.07, 6.99, 42.89], [-3.94, 5.24, 41.62], [-4.82, 7.87, 40.42], [-3.94, 5.24, 39.3], [-5.69, 6.12, 38.02], [-3.07, 6.99, 36.83], [-5.72, 6.08, 35.64], [-4.82, 7.88, 34.45], [-3.96, 5.25, 33.33], [-3.13, 2.62, 32.04]], "largest_force_eV_per_A": 0.016}, "notes_on_the_results": {"warnings": ["ScNiBi's bare levels, and so the dipole, are those of its partly filled plane, and may be far from a real surface's. So may the line-up, where the crystals hardly bond.", "The Fermi level has reached r²SCAN's own valence band, whose carriers hold it back, so the barriers are less sure. The edges are read just behind the relaxed atoms.", "A negative barrier's size isn't reliable, since the edges were corrected after the charge had settled, and the k-mesh misses the band's extremum. It means that there is little or no barrier, and that the other is about the gap."]}, "run_times": ["structure search with the learned potential PET-MAD and D3 (156 atoms): 226 s on 16 vCPUs (AMD EPYC).", "r²SCAN+rVV10 potentials and edges of a bulk crystal in our DFT code (3 atoms): 10 s on 16 vCPUs (AMD EPYC).", "HSE06 band edges of a bulk crystal in our DFT code (3 atoms): 7 s on 16 vCPUs (AMD EPYC).", "r²SCAN+rVV10 relaxation of a slab in our DFT code, 3 runs (60 to 156 atoms): 111 to 960 s each on 16 vCPUs (Intel Xeon).", "r²SCAN+rVV10 single point of a slab in our DFT code (156 atoms): 313 s on 60 vCPUs (Intel Xeon).", "r²SCAN+rVV10 single point of a slab in our DFT code, 2 runs (60 to 96 atoms): 111 to 400 s each on 16 vCPUs (Intel Xeon)."]}